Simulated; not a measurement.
{"formula": "PtInSi", "space_group": "P4/nmm", "property": "Bader charges", "method": {"name": "r²SCAN, with Bader's analysis of the density", "program": "our DFT code", "known_error": "In our tests on over 100 crystals, our DFT code's and VASP's mean charges of an element differed by 0.01 e in the median, and by about 0.3 e at most, in perchlorates, where our DFT code's match a calculation with all the electrons."}, "notes": ["A Bader charge is not an oxidation state: in a salt it's usually smaller, and in an alloy it also counts how the atoms share the space.", "Our own script averages the atoms' charges, and gives any maximum of the density on a bond between two like atoms of a non-metal or metalloid to those atoms.", "Electrons between the atoms, as in an electride, count as an atom's unless the density has a maximum there.", "The values leave out spin–orbit coupling."], "values": {"mean_charges_e": {"Pt": -1.78, "In": 0.57, "Si": 1.21}, "mean_basin_volumes_Å3": {"Pt": 24.6, "In": 19.3, "Si": 11.9}}, "structure": {"origin_choice": 2, "cell": {"a": 4.272, "c": 6.12}, "sites": [["Pt", "2c", 0.25, 0.25, 0.3029], ["In", "2a", 0.75, 0.25, 0], ["Si", "2b", 0.75, 0.25, 0.5]], "relaxed_in": "r²SCAN", "starting_structure": "a guess, made by putting other elements into another crystal's structure, and relaxing or resizing it with learned potentials"}, "ground_state": {"method": "r²SCAN", "program": "our DFT code", "energy_above_hull_meV_per_atom": 0, "magnetic_order": "none"}, "run_times": {"this_property": ["Our DFT code, r²SCAN single point with Bader charges (6 atoms, 768 k-points): 15 s on 4 vCPUs (AMD EPYC)."]}}